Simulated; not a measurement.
{"formula": "ThTeO5", "space_group": "C2/c", "property": "effective masses", "method": {"name": "r²SCAN without spin–orbit coupling or phonons, as the bare bands' conductivity masses, averaged over each edge's carriers at 300 K", "program": "The DFT code and BoltzTraP2 26.3.1", "known_error": "We have no test on the bands of thorium, whose masses depend strongly on the functional."}, "notes": ["A carrier's mass is the harmonic mean over directions.", "The distance to the next band is the least at one k-point, among the states within 0.1 eV of the edge.", "In reality an actinide's 5f bands are much changed by spin–orbit coupling and by correlation, which are left out, so the figures for any edge that is made of them are only a rough guide.", "Coordinates of k are in the reciprocal axes of the conventional cell.", "The remaining notes are on the crystal's structure and ground state.", "The gap in r²SCAN is typically 20 to 30% too narrow, by our tests."], "values": {"electron_mass_mₑ": 0.52, "electron_masses_by_direction_mₑ": {"normal to the bc plane": 0.4, "along b": 0.51, "along c": 0.76}, "electron_density_of_states_mass_mₑ": 0.52, "effective_density_of_conduction_states_at_300_K_per_cm3": 9.5e+18, "conduction_bottom_at": "zone-boundary point k = (1, 0, 0)", "distance_to_the_next_conduction_band_eV": 1.58, "hole_mass_mₑ": 2.8, "hole_masses_by_direction_mₑ": {"normal to the bc plane": 1.8, "along b": 3.2, "along c": 4.8}, "hole_density_of_states_mass_mₑ": 2.9, "effective_density_of_valence_states_at_300_K_per_cm3": 1.2e+20, "valence_top_at": "Γ", "distance_to_the_next_valence_band_eV": 0.15}, "structure": {"cell": {"a": 9.019, "b": 6.597, "c": 7.726, "beta": 115.39}, "sites": [["Th", "4e", 0, 0.4611, 0.25], ["Te", "4a", 0, 0, 0], ["O", "4e", 0, 0.076, 0.25], ["O", "8f", 0.009, 0.2888, 0.9723], ["O", "8f", 0.2288, 0.0153, 0.6168]], "relaxed_in": "r²SCAN", "starting_structure": "a guess, made by putting other elements into another crystal's structure, and relaxing or resizing it with learned potentials"}, "ground_state": {"method": "r²SCAN", "program": "dft", "energy_above_hull_meV_per_atom": 0, "magnetic_order": "none"}, "run_times": {"this_property": ["r²SCAN single point with band energies, 5 runs (14 atoms, 48 k-points): from 8 s (bands at 245 k-points) to 15 s (bands at 320 k-points) on 16 vCPUs (AMD EPYC), summing to 54 s.", "BoltzTraP2, band interpolation and Boltzmann transport (14 atoms, 4 bands, 568 irreducible k-points): 6 s on 4 vCPUs (Intel Xeon).", "Together these used 15 vCPU-minutes."]}}